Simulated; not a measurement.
{"material": "I4/mmm Hf₃Te₂(001) on Fm-3m BaF₂(111)", "family": "metals on semiconductors and insulators", "design": {"substrate": "BaF2", "film": "Hf3Te2", "fit": 1}, "method": "One abrupt interface between two stoichiometric slabs in vacuum, at 0 K, with the film strained to the substrate. Indices are on the axes of each space group's standard setting. Each crystal was relaxed beforehand in r²SCAN+rVV10 in VASP. The learned potential PET-MAD ranked its faces and endings, and with D3 chose the arrangement, and but for magnetic metals and some other magnets set the film's thinning and inner displacements and each slab's far face, which DFT holds as they are. r²SCAN+rVV10 in our DFT code (PAW, 480 eV, dipole correction) relaxed up to 6 Å on each side of the interface, and the same atoms of each slab alone, for up to three pairs of endings. The values are those of the pair with the highest work of separation less the cost of its two cuts, which is the potential's less what the bare slabs gain in DFT. Band edges are those of the unstrained bulk crystals in HSE06, plus any spin–orbit shift from r²SCAN in VASP, lined up by the atoms' potentials in each slab's middle, and followed to the interface along any field there.", "check_against_measurements": {"summary": "The barriers were compared with published measurements on 249 pairs, whatever face was measured and with a pair's two barriers related by its measured gap, and were 0.45 eV off for electrons and 0.53 for holes (root mean square), with the largest misses on wide gaps. Their differences between two substrates under one metal beat predicting none, though for electrons only narrowly without the gaps of over 5 eV, but those between two metals on one substrate didn't: they were 0.44 eV off against 0.38, though 70% of those measured at 0.2 eV or more had the right sign. The works were compared with those of 62 pairs, mostly from liquid drops on ceramics or glass and then raised by 28% (the median by which the solid metals' calculated surface energies exceed their liquids' measured surface tensions), and were 0.76 J/m² too high on average, most of all on nitrides, SiC and diamond, and their differences were worse than predicting none (1.04 against 0.54 J/m²). The dipole is unchecked. Where two metals' barriers were calculated to differ by 0.65 eV or more, the measured difference was typically a third of that, so a ranking of metals is the calculation's, and may not hold in real contacts. The 25 electron barriers that were calculated at 0.6 eV or less, with 1.5 eV or more for holes, were 0.5 eV too low on average. About a fifth of the library was added after this comparison: most of its magnets, ordered alloys and semimetals, every crystal of over 24 atoms, and those with Pr, Nd or a noble gas. Eleven electron barriers with those metals, seven of them Cr's, were then 0.77 eV off, or 0.43 without Cr on BN, which was 2.2 eV too low. Three more were stopped unfinished.", "properties": {"electron barrier": {"bar": "missed, with an error in a change of substrate of 0.63 eV, against a bar of 0.40 and 1.31 for predicting no change", "least_change_taken_as_resolved": "0.65 eV"}, "hole barrier": {"bar": "missed, with an error in a change of substrate of 0.80 eV, against a bar of 0.40 and 1.71 for predicting no change", "least_change_taken_as_resolved": "0.8 eV"}}, "failed": {"a barrier's change between two metals on one substrate": "an error of 0.44 eV, against a bar of 0.40 and 0.38 for predicting no change", "work of separation": "an error in a change of 1.04 J/m², against a bar of 0.45 and 0.54 for predicting no change"}}, "warnings": ["Nothing tests how far the two crystals would react in time, or whether this interface could be grown. Other faces, endings or oxygen contents can give very different values."], "caution": "Some of these results are doubtful; see the notes after them.", "substrate": {"formula": "BaF2", "space_group": "Fm-3m", "lattice_lengths_A": [6.155, 6.155, 6.155], "face": "(111)", "cells_in_the_ending": 1, "outer_planes_before_relaxing": "F, Ba at 0.9 Å, F at 1.8 Å", "on_the_relaxed_bare_face": "each element's outermost atom lies at a depth of 0.0 Å for F and 0.8 Å for Ba", "hse06_gap_eV": 8.84, "r2scan_rvv10_gap_without_spin_orbit_coupling_eV": 7.31, "spin_orbit_coupling_included": true, "bare_ionisation_energy_eV": 8.96, "bare_electron_affinity_eV": 0.12}, "film": {"formula": "Hf3Te2", "space_group": "I4/mmm", "lattice_lengths_A": [3.68, 3.68, 18.276], "face": "(001)", "cells_in_the_ending": 1, "outer_planes_before_relaxing": "Te, Hf at 1.3 Å", "on_the_relaxed_bare_face": "each element's outermost atom lies at a depth of 0.0 Å for Te and 1.3 Å for Hf", "note": "The lattice lengths are the unstrained crystal's, and the bare levels the strained film's.", "bare_work_function_eV": 4.11}, "fit": "6 cells of Hf₃Te₂(001) on 5 of BaF₂(111), with [100] along [1-21], in 82.0 Å² and 150 atoms; the film is strained by +2.4% and −1.4% in the plane and −0.1% along its normal", "values": {"electron_barrier_eV": 3.99, "hole_barrier_eV": 4.85, "work_of_separation_J_per_m2": 0.29, "shortest_distance_across_A": 3.35, "interface_dipole_eV": 0.0}, "standard_errors": {}, "definitions": {"electron_barrier_eV": "The substrate's conduction edge less the Fermi level.", "hole_barrier_eV": "The Fermi level less the substrate's valence edge.", "work_of_separation_J_per_m2": "The energy to part the interface into two relaxed slabs, with the film still strained.", "shortest_distance_across_A": "The shortest distance between an atom of the substrate and one of the film.", "interface_dipole_eV": "How far joining raises the film's levels against the substrate's, from where a common vacuum level puts them."}, "search": ["the learned potential PET-MAD, with D3's dispersion, relaxed 32 placings, and has a work of separation of 0.29 J/m² for this one", "BaF₂ ends, before relaxing and in one cell of its face, in F, Ba at 0.9 Å, F at 1.8 Å", "Hf₃Te₂ ends, before relaxing and in one cell of its face, in Te, Hf at 1.3 Å"], "other_endings": [], "bonding": "shortest distance across 3.35 Å (Te–F, the film's atom first); contacts within 1.17 times their covalent radii and 0.7 Å of both atoms' shortest: Te–Ba 6.1 per nm² at 3.75–3.98 Å", "structure": {"cell_A": [[0.0, 7.539, 0.0], [-10.881, -3.769, 0.0], [0.0, 0.0, 50.4]], "symbols": "F Ba F F Ba F F Ba F F Ba F F Ba F F Ba F F Ba F F Ba F F Ba F F Ba F F Ba F F Ba F F Ba F F Ba F F Ba F F Ba F F Ba F F Ba F F Ba F F Ba F F Ba F F Ba F F Ba F F Ba F F Ba F F Ba F F Ba F F Ba F F Ba F F Ba F Te Hf Hf Hf Te Te Hf Hf Hf Te Te Hf Hf Hf Te Te Hf Hf Hf Te Te Hf Hf Hf Te Te Hf Hf Hf Te Te Hf Hf Hf Te Te Hf Hf Hf Te Te Hf Hf Hf Te Te Hf Hf Hf Te Te Hf Hf Hf Te Te Hf Hf Hf Te", "substrate_atoms": 90, "positions_from_the_learned_potential_A": [[-8.7, -0.0, 6.54], [-6.53, 1.25, 7.37], [-8.71, 2.51, 8.28], [-6.53, 1.26, 10.01], [-8.71, 2.51, 10.92], [-8.7, -0.0, 11.82], [-8.7, 2.51, 13.6], [-8.7, -0.0, 14.49], [-6.53, 1.26, 15.38], [-8.7, -0.0, 17.15], [-6.53, 1.26, 18.04], [-8.7, 2.51, 18.93], [-6.53, 1.26, 20.71], [-8.7, 2.51, 21.6], [-8.71, -0.0, 22.52], [-8.69, 2.52, 24.26], [-8.7, 0.0, 25.15], [-6.51, 1.27, 26.01], [-4.35, -0.0, 6.54], [-2.18, 1.25, 7.37], [-4.35, 2.51, 8.28], [-2.18, 1.26, 10.01], [-4.36, 2.51, 10.92], [-4.35, -0.0, 11.82], [-4.35, 2.51, 13.6], [-4.35, -0.0, 14.49], [-2.18, 1.26, 15.38], [-4.35, -0.0, 17.15], [-2.18, 1.26, 18.04], [-4.35, 2.51, 18.93], [-2.18, 1.26, 20.71], [-4.35, 2.51, 21.6], [-4.35, 0.0, 22.52], [-4.34, 2.52, 24.27], [-4.35, 0.01, 25.15], [-2.16, 1.26, 26.05], [-6.53, 3.77, 6.54], [-4.36, 5.02, 7.37], [-6.53, -1.26, 8.28], [-4.35, 5.03, 10.01], [-6.53, -1.26, 10.92], [-6.53, 3.77, 11.82], [-6.53, -1.26, 13.6], [-6.53, 3.77, 14.49], [-4.35, 5.03, 15.38], [-6.53, 3.77, 17.15], [-4.35, 5.03, 18.04], [-6.53, -1.26, 18.93], [-4.35, 5.03, 20.71], [-6.53, -1.26, 21.6], [-6.53, 3.77, 22.52], [-6.53, -1.25, 24.26], [-6.53, 3.78, 25.15], [-4.37, 5.03, 26.01], [-10.88, 3.77, 6.54], [-8.71, -2.52, 7.37], [-0.0, 2.51, 8.28], [-8.7, -2.51, 10.01], [-0.0, 2.51, 10.92], [0.0, 0.0, 11.82], [-10.88, -1.26, 13.6], [0.0, 0.0, 14.49], [-8.7, -2.51, 15.38], [0.0, 0.0, 17.15], [-8.7, -2.51, 18.04], [-10.88, -1.26, 18.93], [-8.7, -2.51, 20.71], [-0.0, 2.51, 21.6], [-10.88, -3.77, 22.51], [-10.88, -1.25, 24.26], [-10.88, -3.75, 25.14], [-8.72, -2.51, 26.05], [-2.18, 3.77, 6.54], [-0.0, 5.02, 7.37], [-2.18, 6.28, 8.28], [-10.88, 1.26, 10.01], [-2.18, 6.28, 10.92], [-2.18, 3.77, 11.82], [-2.18, 6.28, 13.6], [-2.18, 3.77, 14.49], [-10.88, 1.26, 15.38], [-2.18, 3.77, 17.15], [0.0, 5.03, 18.04], [-2.18, 6.28, 18.93], [0.0, 5.03, 20.71], [-2.18, 6.28, 21.6], [-2.18, 3.77, 22.52], [-2.18, 6.29, 24.26], [-2.18, 3.77, 25.15], [-10.88, 1.27, 25.96], [-5.47, 4.91, 43.86], [-3.66, 3.02, 42.54], [-5.48, 4.91, 40.86], [-3.67, 3.02, 39.17], [-5.48, 4.91, 37.86], [-3.67, 3.02, 34.76], [-5.48, 4.91, 33.45], [-3.67, 3.02, 31.76], [-5.48, 4.9, 30.08], [-7.27, -0.75, 28.76], [-5.47, 1.14, 43.86], [-3.66, -0.75, 42.54], [-5.48, 1.14, 40.86], [-3.67, -0.75, 39.17], [-5.48, 1.14, 37.86], [-3.67, -0.75, 34.76], [-5.48, 1.14, 33.45], [-3.66, -0.75, 31.77], [-5.48, 1.13, 30.09], [-7.31, 3.01, 28.78], [-9.1, -2.63, 43.86], [-7.29, 3.02, 42.54], [-9.11, -2.63, 40.86], [-7.29, 3.02, 39.17], [-9.11, -2.63, 37.86], [-7.29, 3.02, 34.76], [-9.11, -2.63, 33.45], [-7.29, 3.03, 31.77], [-9.11, -2.63, 30.08], [-0.04, 3.03, 28.74], [-9.1, 1.14, 43.86], [-7.29, -0.75, 42.54], [-9.11, 1.14, 40.86], [-7.29, -0.75, 39.17], [-9.11, 1.14, 37.86], [-7.29, -0.75, 34.76], [-9.11, 1.14, 33.45], [-7.29, -0.75, 31.76], [-9.1, 1.12, 30.09], [-0.04, 6.78, 28.79], [-1.85, 1.14, 43.86], [-0.04, 6.79, 42.54], [-1.85, 1.14, 40.86], [-0.04, 6.79, 39.17], [-1.85, 1.14, 37.86], [-0.04, 6.79, 34.76], [-1.85, 1.14, 33.45], [-0.04, 6.8, 31.77], [-1.85, 1.15, 30.08], [-3.68, 3.02, 28.75], [-1.85, 4.91, 43.86], [-0.04, 3.02, 42.54], [-1.85, 4.91, 40.86], [-0.04, 3.02, 39.17], [-1.85, 4.91, 37.86], [-0.04, 3.02, 34.76], [-1.85, 4.91, 33.45], [-0.03, 3.01, 31.76], [-1.86, 4.89, 30.09], [-3.65, -0.76, 28.79]], "relaxed_positions_A": [[-8.7, -0.0, 6.54], [-6.53, 1.25, 7.37], [-8.71, 2.51, 8.28], [-6.53, 1.26, 10.01], [-8.71, 2.51, 10.92], [-8.7, 0.0, 11.82], [-8.7, 2.51, 13.6], [-8.7, 0.0, 14.49], [-6.53, 1.26, 15.38], [-8.7, 0.0, 17.15], [-6.53, 1.26, 18.04], [-8.7, 2.51, 18.93], [-6.53, 1.26, 20.71], [-8.7, 2.51, 21.6], [-8.7, 0.0, 22.52], [-8.7, 2.52, 24.24], [-8.7, 0.01, 25.16], [-6.51, 1.27, 25.95], [-4.35, -0.0, 6.54], [-2.18, 1.25, 7.37], [-4.35, 2.51, 8.28], [-2.18, 1.26, 10.01], [-4.36, 2.51, 10.92], [-4.35, 0.0, 11.82], [-4.35, 2.51, 13.6], [-4.35, 0.0, 14.49], [-2.18, 1.26, 15.38], [-4.35, 0.0, 17.15], [-2.18, 1.26, 18.04], [-4.35, 2.51, 18.93], [-2.18, 1.26, 20.71], [-4.35, 2.52, 21.6], [-4.35, 0.0, 22.51], [-4.34, 2.52, 24.24], [-4.35, 0.02, 25.14], [-2.17, 1.26, 26.0], [-6.53, 3.77, 6.54], [-4.36, 5.02, 7.37], [-6.53, -1.26, 8.28], [-4.35, 5.03, 10.01], [-6.53, -1.26, 10.92], [-6.53, 3.77, 11.82], [-6.53, -1.26, 13.6], [-6.53, 3.77, 14.49], [-4.35, 5.03, 15.38], [-6.53, 3.77, 17.15], [-4.35, 5.03, 18.04], [-6.53, -1.26, 18.93], [-4.35, 5.03, 20.71], [-6.53, -1.25, 21.6], [-6.53, 3.77, 22.51], [-6.54, -1.25, 24.24], [-6.53, 3.78, 25.14], [-4.37, 5.04, 25.94], [-10.88, 3.77, 6.54], [-8.71, -2.52, 7.37], [-0.0, 2.51, 8.28], [-8.7, -2.51, 10.01], [-0.0, 2.51, 10.92], [0.0, 0.0, 11.82], [-10.88, -1.26, 13.6], [0.0, 0.0, 14.49], [-8.7, -2.51, 15.38], [0.0, 0.0, 17.15], [-8.7, -2.51, 18.04], [-10.88, -1.26, 18.93], [-8.7, -2.51, 20.71], [-0.0, 2.52, 21.6], [-10.88, -3.76, 22.5], [-10.88, -1.25, 24.24], [-10.88, -3.75, 25.13], [-8.72, -2.51, 25.99], [-2.18, 3.77, 6.54], [-0.0, 5.02, 7.37], [-2.18, 6.28, 8.28], [-10.88, 1.26, 10.01], [-2.18, 6.28, 10.92], [-2.18, 3.77, 11.82], [-2.18, 6.28, 13.6], [-2.18, 3.77, 14.49], [-10.88, 1.26, 15.38], [-2.18, 3.77, 17.15], [0.0, 5.03, 18.04], [-2.18, 6.28, 18.93], [0.0, 5.03, 20.71], [-2.18, 6.28, 21.6], [-2.18, 3.77, 22.52], [-2.18, 6.29, 24.24], [-2.18, 3.78, 25.16], [-10.88, 1.27, 25.91], [-5.47, 4.88, 43.89], [-3.66, 3.0, 42.57], [-5.48, 4.89, 40.9], [-3.66, 3.0, 39.2], [-5.48, 4.89, 37.89], [-3.66, 3.0, 34.8], [-5.48, 4.89, 33.49], [-3.67, 3.0, 31.78], [-5.48, 4.89, 30.1], [-7.28, -0.77, 28.76], [-5.47, 1.12, 43.89], [-3.66, -0.77, 42.57], [-5.48, 1.12, 40.9], [-3.66, -0.77, 39.2], [-5.48, 1.12, 37.89], [-3.66, -0.77, 34.8], [-5.48, 1.12, 33.49], [-3.66, -0.76, 31.79], [-5.48, 1.12, 30.1], [-7.3, 2.99, 28.78], [-9.1, -2.65, 43.89], [-7.29, 3.0, 42.57], [-9.1, -2.65, 40.9], [-7.29, 3.0, 39.2], [-9.1, -2.65, 37.89], [-7.29, 3.0, 34.8], [-9.11, -2.65, 33.49], [-7.29, 3.01, 31.78], [-9.11, -2.65, 30.09], [-0.04, 3.01, 28.75], [-9.1, 1.12, 43.89], [-7.29, -0.77, 42.57], [-9.1, 1.12, 40.9], [-7.29, -0.77, 39.2], [-9.1, 1.12, 37.89], [-7.29, -0.77, 34.8], [-9.11, 1.12, 33.49], [-7.29, -0.77, 31.78], [-9.11, 1.11, 30.1], [-0.04, 6.76, 28.79], [-1.85, 1.12, 43.89], [-0.04, 6.77, 42.57], [-1.85, 1.12, 40.9], [-0.04, 6.77, 39.2], [-1.85, 1.12, 37.89], [-0.04, 6.77, 34.8], [-1.85, 1.12, 33.49], [-0.04, 6.78, 31.79], [-1.85, 1.12, 30.09], [-3.68, 3.0, 28.76], [-1.85, 4.88, 43.89], [-0.04, 3.0, 42.57], [-1.85, 4.89, 40.9], [-0.04, 3.0, 39.2], [-1.85, 4.89, 37.89], [-0.04, 3.0, 34.8], [-1.85, 4.89, 33.49], [-0.04, 3.0, 31.78], [-1.85, 4.88, 30.1], [-3.65, -0.78, 28.78]], "largest_force_eV_per_A": 0.006}, "notes_on_the_results": {"known_limit": "Against measurements of liquid metals on crystals with a gap, this method's works of separation did worse than predicting no change. They are those of ideal, clean faces, and can be many times the measured ones, above all on diamond, SiC and nitrides. Our DFT code often warns that a k-mesh, which is shifted off Γ, lacks the crystal's symmetry. For 107 bulk crystals with that warning, the HSE06 gaps were within 0.1 eV of VASP's. Its effect on the slabs is untested. "}, "run_times": ["structure search with the learned potential PET-MAD and D3 (150 atoms): 128 s on 16 vCPUs (AMD EPYC).", "r²SCAN+rVV10 potentials and edges of a bulk crystal in our DFT code (3 atoms): 10 s on 16 vCPUs (AMD EPYC).", "HSE06 band edges of a bulk crystal in our DFT code (3 atoms): 6 s on 16 vCPUs (AMD EPYC).", "r²SCAN+rVV10 relaxation of a slab in our DFT code, 3 runs (60 to 150 atoms): 77 to 1,161 s each on 16 vCPUs (Intel Xeon).", "r²SCAN+rVV10 single point of a slab in our DFT code (150 atoms): 500 s on 60 vCPUs (Intel Xeon).", "r²SCAN+rVV10 single point of a slab in our DFT code, 2 runs (60 to 90 atoms): 80 to 305 s each on 16 vCPUs (Intel Xeon)."]}